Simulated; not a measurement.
{"material": "amorphous La₅₆Si₄₄ oxynitride with 11% N", "family": "silicate, aluminate and oxynitride glasses", "design": {"Al": 0, "Mg": 0, "Sr": 0, "La": 56, "Y": 0, "Sc": 0, "Ta": 0, "Ti": 0, "nitrogen": 11}, "nominal_atomic_percent": {"La": 21.29, "Si": 16.73, "O": 55.16, "N": 6.82}, "method": "One small cell of this glass, which a learned potential quenched from the melt. r²SCAN in the DFT code relaxed the atoms without spin, in a cell whose volume the potential had set, and HSE06 was run on the result. A gap lies between a cell's highest filled and lowest empty levels at Γ, so tail and defect states count. The formation energy is from the elements' crystals and O₂ and N₂ molecules, with no correction. The quench is many orders of magnitude faster than any real melt's, and the glass has no hydrogen or pores, so a deposited film may be denser or lighter. This composition may crystallise, unmix or lose nitrogen when it is really melted.", "check_against_measurements": "None of these values has been checked against measurements.", "atoms_in_the_cell": {"La": 18, "N": 6, "O": 46, "Si": 14}, "shows_crystalline_order": false, "formation_energy_ev_per_atom": -3.173, "r2scan_gap_ev": 3.76, "hse06_gap_ev": 4.74, "relaxation": {"converged": true, "steps": 6, "energy_change_ev": -0.135, "largest_force_left_ev_per_angstrom": 0.065}, "structure_from_the_learned_potential": {"cubic_cell_side_angstrom": 10.781, "positions_angstrom": {"La": [[8.162, 3.172, 8.764], [4.128, 8.38, 3.983], [6.703, 7.111, 6.896], [8.422, 10.709, 7.356], [7.961, 7.772, 2.255], [0.405, 9.991, 3.859], [7.237, 10.777, 3.872], [1.112, 6.047, 4.049], [10.771, 5.694, 10.569], [3.375, 4.873, 1.109], [3.557, 0.644, 1.631], [1.186, 9.199, 8.2], [4.519, 1.661, 8.373], [2.89, 5.916, 7.649], [6.95, 3.494, 1.838], [9.974, 0.471, 0.615], [5.031, 8.384, 10.344], [0.439, 2.728, 6.891]], "N": [[4.993, 3.889, 3.542], [8.823, 7.302, 10.45], [7.482, 9.707, 0.306], [6.823, 5.53, 8.961], [0.766, 6.904, 8.437], [2.551, 2.503, 3.716]], "O": [[4.609, 4.148, 8.155], [6.98, 5.634, 3.079], [2.516, 8.656, 10.069], [9.845, 7.446, 4.151], [0.17, 2.5, 10.552], [9.947, 4.729, 8.394], [3.396, 10.767, 3.964], [5.408, 3.83, 10.701], [6.454, 6.73, 0.58], [1.882, 4.439, 9.897], [1.781, 8.115, 3.799], [6.058, 0.899, 1.924], [5.41, 6.335, 5.12], [1.1, 4.238, 2.292], [5.189, 0.291, 10.418], [9.77, 1.558, 8.133], [5.278, 9.275, 5.991], [9.123, 10.075, 2.727], [6.248, 8.917, 3.059], [0.598, 1.386, 2.375], [1.521, 0.822, 5.676], [2.967, 4.725, 5.318], [2.814, 8.185, 6.505], [3.962, 2.162, 5.661], [3.592, 10.291, 7.887], [9.279, 6.781, 6.708], [8.06, 2.432, 3.56], [9.233, 0.869, 5.208], [4.725, 7.803, 8.062], [4.315, 6.306, 2.757], [9.694, 9.726, 9.405], [10.62, 3.026, 4.275], [0.652, 5.279, 6.315], [4.186, 6.009, 9.934], [8.011, 8.774, 5.585], [2.032, 2.124, 8.585], [7.715, 1.643, 0.09], [6.763, 1.474, 7.867], [1.69, 6.929, 1.137], [3.569, 8.979, 1.533], [1.052, 9.684, 1.292], [2.849, 2.377, 0.32], [7.393, 8.764, 8.56], [8.861, 3.303, 6.123], [10.507, 9.119, 6.187], [8.397, 4.756, 0.245]], "Si": [[3.724, 3.504, 4.579], [9.454, 8.026, 5.615], [2.106, 8.504, 0.869], [2.836, 1.204, 4.856], [7.61, 6.086, 10.39], [9.097, 2.465, 4.785], [1.665, 2.804, 10.033], [10.524, 5.972, 7.492], [5.301, 4.893, 9.44], [6.649, 0.411, 0.424], [4.127, 8.996, 7.083], [5.463, 5.537, 3.693], [8.366, 8.846, 9.886], [0.98, 2.794, 3.068]]}}, "structure_relaxed_by_dft": {"cubic_cell_side_angstrom": 10.781, "positions_angstrom": {"La": [[8.134, 3.187, 8.728], [4.14, 8.354, 3.976], [6.714, 7.106, 6.896], [8.397, 10.706, 7.346], [7.945, 7.795, 2.276], [0.407, 9.957, 3.868], [7.236, 0.02, 3.892], [1.153, 6.035, 4.058], [10.75, 5.713, 10.548], [3.353, 4.875, 1.086], [3.592, 0.639, 1.625], [1.175, 9.229, 8.151], [4.513, 1.65, 8.344], [2.892, 5.887, 7.666], [6.957, 3.509, 1.838], [9.961, 0.497, 0.633], [5.037, 8.429, 10.307], [0.417, 2.717, 6.86]], "N": [[5.031, 3.842, 3.62], [8.846, 7.323, 10.45], [7.513, 9.742, 0.31], [6.824, 5.575, 8.978], [0.737, 6.915, 8.458], [2.553, 2.475, 3.75]], "O": [[4.654, 4.133, 8.171], [6.915, 5.644, 3.046], [2.476, 8.723, 10.059], [9.876, 7.421, 4.153], [0.159, 2.501, 10.529], [9.94, 4.734, 8.379], [3.403, 10.731, 3.953], [5.41, 3.884, 10.732], [6.436, 6.806, 0.572], [1.881, 4.445, 9.902], [1.801, 8.088, 3.812], [6.082, 0.937, 1.906], [5.393, 6.334, 5.132], [1.132, 4.223, 2.301], [5.214, 0.292, 10.404], [9.721, 1.576, 8.113], [5.288, 9.265, 5.988], [9.078, 10.042, 2.759], [6.246, 8.969, 3.047], [0.594, 1.368, 2.411], [1.54, 0.745, 5.7], [2.993, 4.65, 5.402], [2.815, 8.189, 6.488], [3.977, 2.08, 5.685], [3.625, 10.251, 7.91], [9.262, 6.763, 6.697], [8.141, 2.419, 3.486], [9.275, 0.897, 5.204], [4.727, 7.776, 8.045], [4.233, 6.235, 2.818], [9.711, 9.756, 9.409], [10.653, 3.054, 4.284], [0.671, 5.289, 6.335], [4.173, 6.02, 9.914], [8.005, 8.739, 5.542], [2.031, 2.182, 8.566], [7.711, 1.674, 0.048], [6.758, 1.48, 7.863], [1.665, 6.939, 1.12], [3.555, 8.97, 1.518], [1.009, 9.654, 1.315], [2.823, 2.353, 0.314], [7.393, 8.776, 8.575], [8.842, 3.339, 6.075], [10.496, 9.089, 6.177], [8.366, 4.813, 0.295]], "Si": [[3.741, 3.452, 4.618], [9.445, 8.002, 5.602], [2.083, 8.511, 0.855], [2.84, 1.161, 4.863], [7.601, 6.137, 10.409], [9.124, 2.479, 4.757], [1.657, 2.814, 10.027], [10.52, 5.977, 7.486], [5.314, 4.913, 9.445], [6.67, 0.436, 0.411], [4.133, 8.974, 7.071], [5.437, 5.504, 3.725], [8.387, 8.865, 9.891], [1.0, 2.781, 3.074]]}}, "run_times": ["a learned potential's quench at 7 K/ps in LAMMPS, 4 melts to a run, 4 runs (400 to 402 atoms): 2,734 to 4,361 s each on 4 vCPUs (AMD EPYC).", "a learned potential's quench of 6 small cells in LAMMPS (79 atoms): 230 s on 4 vCPUs (AMD EPYC).", "r²SCAN relaxation, 6 runs (79 to 84 atoms): 66 to 125 s each on 16 vCPUs (Intel Xeon).", "r²SCAN single point, 6 runs (79 to 84 atoms): 8 to 15 s each on 16 vCPUs (Intel Xeon).", "HSE06 single point, 6 runs (79 to 84 atoms): 17 to 55 s each on 16 vCPUs (AMD EPYC, Intel Xeon)."]}